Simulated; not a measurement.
{"formula": "Ca5Ir2Bi", "space_group": "I4/mcm", "property": "plasma frequency and Fermi velocity", "method": {"name": "r²SCAN", "program": "The DFT code and BoltzTraP2 26.3.1", "known_error": "In our tests on 28 metals, its plasma frequencies missed the measured ones by 13% in the median and were mostly too high, most of all in the magnets Fe and FeSn, at 1.7 and 2.6 times the measured."}, "notes": ["BoltzTraP2 interpolated the bands from 301 irreducible k-points. The sums over the Fermi surface are at 300 K, without spin–orbit coupling. The plasma frequency is Drude's, unscreened. All electrons are taken to have one mean free path λ, which isn't calculated. Correlations that make electrons heavier are left out."], "structure": {"cell": {"a": 7.712, "c": 14.89}, "sites": [["Ca", "4c", 0, 0, 0], ["Ca", "16l", 0.1753, 0.6753, 0.1275], ["Ir", "8h", 0.3823, 0.8823, 0], ["Bi", "4a", 0, 0, 0.25]], "relaxed_in": "r²SCAN", "starting_structure": "a guess, made by putting other elements into another crystal's structure, and relaxing or resizing it with learned potentials"}, "values": {"plasma_frequency_eV": 2.26, "rms_fermi_velocity_1e5_m_per_s": 3.54, "resistivity_times_mean_free_path_1e-16_ohm_m2": 36.7, "lowest_plasma_frequency_eV": 1.93, "highest_plasma_frequency_eV": 2.4, "resistivity_times_mean_free_path_along_best_axis_1e-16_ohm_m2": 31.4, "resistivity_times_mean_free_path_along_worst_axis_1e-16_ohm_m2": 55.1}, "ground_state": {"method": "r²SCAN", "program": "dft", "energy_above_hull_meV_per_atom": 3, "magnetic_order": "none"}, "notes_on_the_results": {"notes": ["The plasma frequency is 2.40 eV in the ab plane and 1.93 along c, with a root mean square of 2.26. On their own k-mesh, these sums have 0.43 states per eV and atom at the Fermi level.", "The resistivity times λ is 31.4 × 10⁻¹⁶ Ω m² in the ab plane and 55.1 along c, with a harmonic mean of 36.7."]}, "run_times": {"this_property": ["r²SCAN single point with band energies, 7 runs (16 atoms, 5×5×5 k-mesh): from 11 s (bands at 50 k-points) to 37 s (bands at 320 k-points) on 16 vCPUs (AMD EPYC), summing to 2.9 min.", "BoltzTraP2, band interpolation and Boltzmann transport, 4 runs (16 atoms, 6 bands): from 2 s (27 irreducible k-points) to 3 s (301 irreducible k-points) on 4 vCPUs (AMD EPYC), summing to 10 s.", "Together these used 47 vCPU-minutes."]}}